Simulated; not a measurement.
{"formula": "Sc5Ga2Ge2", "space_group": "Cmce", "property": "magnetic ground state among collinear orders", "method": {"name": "r²SCAN", "program": "dft", "known_error": "On metals with no moment on V to Ni or in an f shell in our tests, it told rightly whether a magnet has a net moment or is an antiferromagnet in 4 of 7, gave moments to 7 of 18 that have no magnetic order, and made weak magnets' moments several times too large. Its competing phases and elements may have used any of our builds. Put on one zero, their energies agreed within 0.13 meV per atom in nine of ten, but about one magnetic run in fifty ended in another state."}, "structure": {"cell": {"a": 13.943, "b": 7.274, "c": 7.185}, "sites": [["Sc", "4a", 0, 0, 0], ["Sc", "16g", 0.1401, 0.1743, 0.3285], ["Ga", "8f", 0, 0.1239, 0.6237], ["Ge", "8d", 0.2046, 0, 0]], "relaxed_in": "r²SCAN", "starting_structure": "a guess, made by putting other elements into a known structure and scaling its cell"}, "values": {"magnetic_order": "none", "kind_of_order_is_decided_in_this_method": true, "net_moment_μB_per_formula_unit": 0.0}, "ground_state": {"method": "r²SCAN", "program": "dft", "energy_above_hull_meV_per_atom": 43}, "notes_on_the_results": {"notes": ["No lower state came from starting with parallel spins."]}}